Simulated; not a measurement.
{"series": "Pairs of Al on a site of Si with a defect on a site of Si in β-Si3N4, at the charge 0", "what_changes": "the partner", "about": "These values are gathered from the members' own records, and the series may have further members that aren't given here. A pair of members is compared in the methods that have both. The methods disagree on it if two put it in opposite orders, each by more than any stated margin, and it's otherwise too close to tell if one is within that margin. Signs are counted likewise. A percentage is null where the mean size is within the margin. Agreement between methods doesn't show that they're right.", "quantities": [{"quantity": "the relaxation volume, in Å³", "methods_and_checks": ["Plane-wave PAW DFT, from supercells' stresses, with each method on its own lattice. Against measurements, and as a share of their mean size, HSE06 missed the volumes of 12 dopants in Si, Ge, GaAs and diamond by 20% on average, the pressure shifts of 16 levels in Si, Ge, GaAs and InP by 19%, and the traceless dipoles of 6 defects in Si and diamond by 26%, with every clear sign right. Most of those levels' shifts are largely the band's own. No other host was checked, and so no oxide or nitride."], "members": [{"member": "Al on a site of Si", "HSE06": 6.7, "DD-r²SCAN": 6.7, "r²SCAN": 7.1}, {"member": "B on a site of Si", "HSE06": -0.4, "DD-r²SCAN": -0.3, "r²SCAN": -0.2}, {"member": "C on a site of Si", "HSE06": -0.2, "DD-r²SCAN": -0.2, "r²SCAN": -0.2}, {"member": "Mg on a site of Si", "HSE06": 11.0, "DD-r²SCAN": 10.9, "HSEsol": 10.4}], "agreement": {"margin": 0.7, "all methods": {"on_each_member's_sign": {"agree": 2, "disagree": 0, "too_close_to_tell": 2}, "on_each_pair's_order": {"agree": 5, "disagree": 0, "too_close_to_tell": 1}}, "DD-r²SCAN against HSE06": {"on_each_member's_sign": {"agree": 2, "disagree": 0, "too_close_to_tell": 2}, "on_each_pair's_order": {"agree": 5, "disagree": 0, "too_close_to_tell": 1}, "mean_difference": 0.0, "mean_absolute_difference_as_percent_of_the_mean_size": 1.1, "mean_absolute_difference_in_changes_between_members_as_percent_of_their_mean_size": 1.5}, "r²SCAN against HSE06": {"on_each_member's_sign": {"agree": 1, "disagree": 0, "too_close_to_tell": 2}, "on_each_pair's_order": {"agree": 2, "disagree": 0, "too_close_to_tell": 1}, "mean_difference": 0.2, "mean_absolute_difference_as_percent_of_the_mean_size": 8.2, "mean_absolute_difference_in_changes_between_members_as_percent_of_their_mean_size": 5.6}}}]}